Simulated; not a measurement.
{"material": "I4/mmm Gd₂BiO₂(001) on F-43m ZnS(100)", "family": "metals on semiconductors and insulators", "design": {"substrate": "ZnS", "film": "Gd2BiO2", "fit": 1}, "method": "One abrupt interface between two stoichiometric slabs in vacuum, at 0 K, with the film strained to the substrate. Each crystal was relaxed beforehand in r²SCAN+rVV10 in VASP. The learned potential PET-MAD ranked its faces and endings, and with D3 chose the arrangement, and but for a ferromagnet set the film's thinning and inner displacements and each slab's far face, which DFT holds as they are. r²SCAN+rVV10 in our DFT code (PAW, 480 eV, dipole correction) relaxed up to 6 Å on each side of the interface, and the same atoms of each slab alone, for up to three pairs of endings. The values are those of the pair with the highest work of separation less what its two cuts cost in the potential. Band edges are those of the unstrained bulk crystals in HSE06, plus any spin–orbit shift from r²SCAN in VASP, lined up by the atoms' potentials in each slab's middle, and followed to the interface along any field there.", "check_against_measurements": {"summary": "The barriers were compared with published measurements on 249 pairs, whatever face was measured and with a pair's two barriers related by its measured gap, and were 0.45 eV off for electrons and 0.53 for holes (root mean square), with the largest misses on wide gaps. Their differences between two substrates under one metal beat predicting none, though for electrons only narrowly without the gaps of over 5 eV, but those between two metals on one substrate didn't: they were 0.44 eV off against 0.38, though 70% of those measured at 0.2 eV or more had the right sign. The works were compared with those of 62 pairs, mostly from liquid drops on ceramics or glass and then raised by 28% (the median by which the solid metals' calculated surface energies exceed their liquids' measured surface tensions), and were 0.76 J/m² too high on average, most of all on nitrides, SiC and diamond, and their differences were worse than predicting none (1.04 against 0.54 J/m²). The dipole is unchecked. Where two metals' barriers were calculated to differ by 0.65 eV or more, the measured difference was typically a third of that, so a ranking of metals is the calculation's, and may not hold in real contacts. The 25 electron barriers that were calculated at 0.6 eV or less, with 1.5 eV or more for holes, were 0.5 eV too low on average. About a fifth of the library was added after this comparison: most of its magnets, ordered alloys and semimetals, every crystal of over 24 atoms, and those with Pr, Nd or a noble gas. Eleven electron barriers with those metals, seven of them Cr's, were then 0.77 eV off, or 0.43 without Cr on BN, which was 2.2 eV too low. Three more were stopped unfinished.", "properties": {"electron barrier": {"bar": "missed, with an error in a change of substrate of 0.63 eV, against a bar of 0.40 and 1.31 for predicting no change", "least_change_taken_as_resolved": "0.65 eV"}, "hole barrier": {"bar": "missed, with an error in a change of substrate of 0.80 eV, against a bar of 0.40 and 1.71 for predicting no change", "least_change_taken_as_resolved": "0.8 eV"}}, "failed": {"a barrier's change between two metals on one substrate": "an error of 0.44 eV, against a bar of 0.40 and 0.38 for predicting no change", "work of separation": "an error in a change of 1.04 J/m², against a bar of 0.45 and 0.54 for predicting no change"}}, "warnings": ["ZnS's bare levels, and so the dipole, are those of its partly filled plane, and may be far from a real surface's.", "The 4f electrons of Gd are held in the core, as for a trivalent atom.", "Nothing tests whether the two crystals would react, or whether this interface could be grown. Other faces, endings or oxygen contents can give very different values."], "caution": "Some of these results are doubtful; see the notes after them.", "substrate": {"formula": "ZnS", "space_group": "F-43m", "lattice_lengths_A": [5.37, 5.37, 5.37], "face": "(100)", "cells_in_the_ending": 2, "outer_planes_before_relaxing": "S, Zn₂ at 1.3 Å, S₂ at 2.7 Å", "hse06_gap_eV": 3.4, "spin_orbit_coupling_included": true, "bare_ionisation_energy_eV": 8.08, "bare_electron_affinity_eV": 4.67}, "film": {"formula": "Gd2BiO2", "space_group": "I4/mmm", "lattice_lengths_A": [3.882, 3.882, 13.511], "face": "(001)", "cells_in_the_ending": 1, "outer_planes_before_relaxing": "Gd, O₂ at 1.1 Å, Gd at 2.3 Å", "bare_work_function_eV": 4.12}, "fit": "2 cells of Gd₂BiO₂(001) on 2 of ZnS(100), with [110] along [001], in 28.8 Å² and 48 atoms; the film is strained by −2.2% and −2.2% in the plane and +1.3% along its normal", "values": {"electron_barrier_eV": 1.17, "hole_barrier_eV": 2.23, "work_of_separation_J_per_m2": 2.62, "shortest_distance_across_A": 2.96, "interface_dipole_eV": -1.73}, "standard_errors": {}, "definitions": {"electron_barrier_eV": "The substrate's conduction edge less the Fermi level.", "hole_barrier_eV": "The Fermi level less the substrate's valence edge.", "work_of_separation_J_per_m2": "The energy to part the interface into two relaxed slabs, with the film still strained.", "shortest_distance_across_A": "The shortest distance between an atom of the substrate and one of the film.", "interface_dipole_eV": "How far joining raises the film's levels against the substrate's, from where a common vacuum level puts them."}, "search": ["the learned potential PET-MAD, with D3's dispersion, relaxed 32 placings of 4 pairs of endings, and has a work of separation of 2.45 J/m² for this one", "ZnS(100) is made neutral by a partly filled outer plane, and ends, before relaxing and in 2 cells of its face, in S, Zn₂ at 1.3 Å, S₂ at 2.7 Å", "Gd₂BiO₂ ends, before relaxing and in one cell of its face, in Gd, O₂ at 1.1 Å, Gd at 2.3 Å", "the potential has no spin, and was given Y in place of Gd"], "other_endings": ["in the same DFT with ZnS ending in Zn, S₂ at 1.3 Å, Zn₂ at 2.7 Å, which ranks 0.34 J/m² behind: electron barrier 1.76 eV, hole barrier 1.64 eV, dipole −0.54 eV and work of separation 1.98 J/m²"], "bonding": "shortest distance across 2.96 Å (Gd–S, the film's atom first); contacts within 1.17 times their covalent radii and 0.7 Å of both atoms' shortest: Gd–S 13.9 per nm² at 2.96–3.08 Å, Gd–Zn 6.9 per nm² at 3.41 Å", "structure": {"cell_A": [[3.798, 3.798, 0.0], [-3.798, 3.798, 0.0], [0.0, 0.0, 46.08]], "symbols": "S Zn Zn S S Zn Zn S S Zn Zn S S Zn Zn S S Zn Zn S S Zn Zn S S Zn Zn S Bi Gd O O Gd Bi Gd O O Gd Bi Gd O O Gd Bi Gd O O Gd", "substrate_atoms": 28, "positions_from_the_learned_potential_A": [[-0.0, 1.9, 7.06], [-0.0, 0.45, 8.66], [-0.0, 3.35, 8.66], [1.89, 3.8, 9.93], [-1.9, 3.8, 9.93], [-1.88, 5.7, 11.28], [1.87, 5.7, 11.28], [-0.0, 1.9, 12.61], [-0.0, 5.7, 12.64], [-3.8, 3.8, 13.96], [0.0, 3.8, 13.96], [1.9, 3.8, 15.31], [-1.9, 3.8, 15.31], [1.9, 1.9, 16.65], [-1.9, 1.9, 16.65], [0.0, 1.9, 17.99], [0.0, 5.7, 17.99], [-3.8, 3.8, 19.33], [0.0, 3.8, 19.33], [1.89, 3.8, 20.68], [-1.89, 3.8, 20.68], [-1.89, 5.7, 22.01], [-1.89, 1.9, 22.01], [0.02, 1.75, 23.38], [0.02, 5.84, 23.38], [3.11, 3.8, 25.23], [-0.33, 3.8, 24.2], [-1.31, 3.8, 26.18], [-1.21, 3.79, 39.02], [0.68, 1.9, 36.57], [-1.22, 5.69, 35.42], [-3.12, 3.79, 35.42], [-1.22, 3.8, 34.31], [0.69, 1.9, 32.07], [-1.21, 3.8, 29.8], [-3.12, 3.8, 28.7], [-1.21, 5.72, 28.69], [0.69, 1.9, 27.55], [2.58, 3.79, 39.02], [0.68, 5.69, 36.57], [-1.22, 1.9, 35.42], [0.68, 3.79, 35.42], [2.58, 3.8, 34.31], [0.69, 5.69, 32.07], [2.59, 3.8, 29.83], [0.71, 3.8, 28.68], [-1.21, 1.88, 28.69], [0.69, 5.7, 27.55]], "relaxed_positions_A": [[-0.0, 1.9, 7.06], [-0.0, 0.45, 8.66], [-0.0, 3.35, 8.66], [1.89, 3.8, 9.93], [-1.9, 3.8, 9.93], [-1.88, 5.7, 11.28], [1.87, 5.7, 11.28], [-0.0, 1.9, 12.61], [-0.0, 5.7, 12.64], [-3.8, 3.8, 13.96], [0.0, 3.8, 13.96], [1.9, 3.8, 15.31], [-1.9, 3.8, 15.31], [1.9, 1.9, 16.65], [-1.9, 1.9, 16.65], [0.0, 1.9, 17.99], [0.0, 5.7, 17.99], [-3.8, 3.8, 19.33], [0.0, 3.8, 19.33], [1.89, 3.8, 20.67], [-1.89, 3.8, 20.67], [-1.87, 5.7, 22.01], [-1.87, 1.9, 22.01], [0.03, 1.76, 23.38], [0.03, 5.84, 23.38], [3.04, 3.8, 25.1], [-0.27, 3.8, 24.25], [-1.35, 3.8, 26.17], [-1.25, 3.8, 39.13], [0.64, 1.9, 36.68], [-1.25, 5.7, 35.52], [-3.15, 3.8, 35.52], [-1.25, 3.8, 34.42], [0.66, 1.9, 32.18], [-1.25, 3.8, 29.88], [-3.16, 3.8, 28.73], [-1.25, 5.72, 28.74], [0.65, 1.9, 27.55], [2.55, 3.8, 39.13], [0.64, 5.7, 36.68], [-1.25, 1.9, 35.52], [0.65, 3.8, 35.52], [2.54, 3.8, 34.42], [0.66, 5.7, 32.18], [2.55, 3.8, 29.92], [0.67, 3.8, 28.73], [-1.25, 1.88, 28.74], [0.65, 5.69, 27.55]], "largest_force_eV_per_A": 0.037}, "notes_on_the_results": {"known_limit": "The crystals have begun to react or mix, which the values include, where atoms have lost at least half of their shortest bonds to their own crystal and are bonded to the other: 1 S of ZnS (from Zn to Gd). Against measurements of liquid metals on crystals with a gap, this method's works of separation did worse than predicting no change. They are those of ideal, clean faces, and can be many times the measured ones, above all on diamond, SiC and nitrides. Where our DFT code holds a lanthanide's 4f shell in the core, it uses pslibrary's PAW files with an added f projector. That projector was set by agreement with VASP, so a repeat in VASP isn't wholly independent. Where a line on other endings gives only their values, their warnings weren't printed. Such an ending may have a field, charge in its bands, next to no gap or rearranged atoms, as about half of those in a test of junctions did. Our DFT code often warns that a k-mesh, which is shifted off Γ, lacks the crystal's symmetry. For 107 bulk crystals with that warning, the HSE06 gaps were within 0.1 eV of VASP's. Its effect on the slabs is untested."}, "run_times": ["structure search with the learned potential PET-MAD and D3 (48 atoms): 117 s on 16 vCPUs (AMD EPYC).", "r²SCAN+rVV10 potentials and edges of a bulk crystal in our DFT code (2 atoms): 4 s on 16 vCPUs (AMD EPYC).", "HSE06 band edges of a bulk crystal in our DFT code (2 atoms): 9 s on 16 vCPUs (Intel Xeon).", "r²SCAN+rVV10 relaxation of a slab in our DFT code, 3 runs (20 to 48 atoms): 60 to 275 s each on 16 vCPUs (AMD EPYC).", "r²SCAN+rVV10 single point of a slab in our DFT code, 3 runs (20 to 48 atoms): 50 to 184 s each on 16 vCPUs (AMD EPYC, Intel Xeon).", "r²SCAN+rVV10 relaxation of a slab in our DFT code, 2 runs (28 atoms): 27 to 44 s each on 16 vCPUs (AMD EPYC).", "r²SCAN+rVV10 single point of a slab in our DFT code, 2 runs (28 atoms): 19 to 38 s each on 16 vCPUs (AMD EPYC)."]}